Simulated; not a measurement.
{"material": "amorphous Si₆₆Y₃₄ oxynitride with 40% N", "family": "silicate, aluminate and oxynitride glasses", "design": {"Al": 0, "Mg": 0, "Sr": 0, "La": 0, "Y": 34, "Sc": 0, "Ta": 0, "Ti": 0, "nitrogen": 40}, "nominal_atomic_percent": {"Si": 26.14, "Y": 13.46, "O": 36.24, "N": 24.16}, "method": "One small cell of this glass, which a learned potential quenched from the melt. r²SCAN in the DFT code relaxed the atoms without spin, in a cell whose volume the potential had set, and HSE06 was run on the result. A gap lies between a cell's highest filled and lowest empty levels at Γ, so tail and defect states count. The formation energy is from the elements' crystals and O₂ and N₂ molecules, with no correction. The quench is many orders of magnitude faster than any real melt's, and the glass has no hydrogen or pores, so a deposited film may be denser or lighter. This composition may crystallise, unmix or lose nitrogen when it is really melted.", "check_against_measurements": "None of these values has been checked against measurements.", "atoms_in_the_cell": {"N": 20, "O": 29, "Si": 22, "Y": 10}, "shows_crystalline_order": false, "formation_energy_ev_per_atom": -2.359, "r2scan_gap_ev": 3.328, "hse06_gap_ev": 4.206, "relaxation": {"converged": true, "steps": 6, "energy_change_ev": -0.147, "largest_force_left_ev_per_angstrom": 0.059}, "structure_from_the_learned_potential": {"cubic_cell_side_angstrom": 10.126, "positions_angstrom": {"N": [[4.988, 4.891, 7.815], [4.343, 0.771, 0.161], [5.043, 4.008, 1.369], [2.629, 0.183, 7.186], [5.765, 9.104, 1.516], [0.623, 9.232, 5.571], [4.891, 6.446, 0.01], [1.196, 2.121, 5.425], [1.555, 4.836, 4.381], [8.573, 1.471, 5.821], [0.27, 6.858, 7.136], [2.855, 0.0, 2.636], [5.358, 1.471, 2.76], [7.885, 5.928, 7.943], [9.918, 3.9, 7.027], [3.254, 5.855, 2.332], [10.015, 4.967, 9.386], [1.552, 1.391, 0.5], [8.328, 8.765, 6.927], [3.508, 2.741, 3.76]], "O": [[5.247, 9.677, 7.267], [6.033, 7.375, 7.639], [7.687, 8.145, 9.586], [3.235, 4.151, 6.058], [10.056, 7.298, 0.421], [7.739, 0.717, 8.44], [3.017, 2.983, 8.337], [8.412, 8.437, 2.033], [6.306, 7.266, 3.326], [7.14, 9.636, 3.943], [7.08, 3.209, 9.06], [0.633, 5.197, 1.896], [6.367, 3.698, 3.651], [3.951, 7.571, 4.944], [6.51, 5.904, 5.581], [1.539, 7.331, 3.38], [8.957, 3.576, 4.378], [9.255, 2.143, 0.017], [4.826, 2.116, 6.732], [2.903, 5.031, 9.802], [9.093, 7.343, 4.611], [0.129, 0.582, 7.649], [9.739, 9.729, 0.149], [9.58, 0.916, 2.446], [3.151, 7.109, 8.021], [2.667, 8.934, 0.167], [4.297, 0.285, 4.979], [7.05, 1.275, 0.808], [8.284, 5.545, 1.439]], "Si": [[3.916, 5.912, 8.83], [4.092, 3.446, 7.289], [3.957, 5.237, 0.997], [1.721, 5.716, 2.979], [9.654, 2.875, 5.711], [9.595, 5.368, 7.79], [5.015, 3.205, 2.853], [6.881, 8.636, 2.673], [6.344, 5.718, 7.139], [9.648, 7.953, 6.018], [8.909, 8.409, 0.501], [5.577, 0.669, 1.265], [1.239, 0.567, 6.297], [10.117, 1.053, 0.919], [7.649, 7.646, 8.035], [7.717, 1.867, 9.568], [8.643, 0.422, 7.12], [2.848, 0.363, 0.881], [4.173, 0.583, 6.644], [9.777, 5.664, 0.722], [2.311, 3.41, 4.824], [3.854, 1.044, 3.561]], "Y": [[6.699, 4.912, 0.072], [3.857, 7.912, 2.785], [7.707, 1.751, 3.719], [5.882, 8.365, 5.481], [7.806, 5.463, 3.828], [1.047, 3.066, 8.97], [1.439, 8.728, 8.514], [0.274, 9.06, 3.395], [4.816, 8.778, 9.368], [2.364, 6.424, 5.825]]}}, "structure_relaxed_by_dft": {"cubic_cell_side_angstrom": 10.126, "positions_angstrom": {"N": [[4.993, 4.892, 7.835], [4.347, 0.747, 0.155], [5.02, 3.996, 1.358], [2.65, 0.185, 7.183], [5.774, 9.107, 1.526], [0.657, 9.212, 5.592], [4.853, 6.454, 0.036], [1.199, 2.119, 5.43], [1.539, 4.818, 4.381], [8.591, 1.473, 5.83], [0.273, 6.858, 7.147], [2.857, 10.109, 2.615], [5.347, 1.469, 2.756], [7.897, 5.941, 7.917], [9.918, 3.894, 7.027], [3.208, 5.825, 2.315], [10.003, 4.965, 9.395], [1.549, 1.378, 0.486], [8.352, 8.782, 6.938], [3.502, 2.744, 3.747]], "O": [[5.258, 9.686, 7.246], [6.044, 7.394, 7.658], [7.68, 8.154, 9.591], [3.237, 4.17, 6.04], [10.042, 7.302, 0.429], [7.763, 0.74, 8.448], [3.034, 2.965, 8.31], [8.43, 8.47, 2.06], [6.324, 7.252, 3.311], [7.094, 9.629, 3.963], [7.097, 3.231, 9.052], [0.587, 5.185, 1.904], [6.374, 3.688, 3.639], [3.971, 7.575, 4.91], [6.476, 5.906, 5.589], [1.54, 7.292, 3.437], [8.953, 3.564, 4.387], [9.253, 2.159, 0.032], [4.823, 2.133, 6.687], [2.886, 5.01, 9.784], [9.08, 7.324, 4.649], [0.149, 0.582, 7.641], [9.742, 9.725, 0.128], [9.584, 0.89, 2.444], [3.149, 7.089, 7.997], [2.677, 8.927, 0.148], [4.263, 0.285, 4.968], [7.042, 1.282, 0.797], [8.256, 5.573, 1.44]], "Si": [[3.903, 5.913, 8.837], [4.086, 3.458, 7.269], [3.932, 5.22, 0.99], [1.689, 5.691, 2.975], [9.666, 2.875, 5.714], [9.601, 5.357, 7.794], [5.012, 3.2, 2.85], [6.89, 8.635, 2.684], [6.329, 5.749, 7.154], [9.66, 7.956, 6.027], [8.895, 8.422, 0.52], [5.577, 0.671, 1.266], [1.258, 0.577, 6.306], [10.113, 1.058, 0.918], [7.671, 7.656, 8.034], [7.722, 1.897, 9.576], [8.658, 0.426, 7.132], [2.847, 0.367, 0.864], [4.189, 0.599, 6.628], [9.751, 5.671, 0.722], [2.317, 3.4, 4.822], [3.841, 1.043, 3.552]], "Y": [[6.665, 4.917, 0.077], [3.878, 7.868, 2.744], [7.676, 1.749, 3.757], [5.868, 8.346, 5.479], [7.818, 5.457, 3.85], [1.089, 3.083, 9.007], [1.445, 8.714, 8.509], [0.403, 9.118, 3.416], [4.834, 8.787, 9.398], [2.341, 6.44, 5.764]]}}, "run_times": ["a learned potential's quench at 7 K/ps in LAMMPS, 4 melts to a run, 4 runs (399 to 404 atoms): 3,323 to 5,262 s each on 4 vCPUs (AMD EPYC, Intel Xeon).", "a learned potential's quench of 6 small cells in LAMMPS (78 atoms): 254 s on 4 vCPUs (AMD EPYC).", "r²SCAN relaxation, 6 runs (78 to 81 atoms): 19 to 42 s each on 16 vCPUs (AMD EPYC, Intel Xeon).", "r²SCAN single point, 6 runs (78 to 81 atoms): 5 to 15 s each on 16 vCPUs (AMD EPYC, Intel Xeon).", "HSE06 single point, 6 runs (78 to 81 atoms): 13 to 28 s each on 16 vCPUs (AMD EPYC, Intel Xeon)."]}